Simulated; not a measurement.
{"formula": "K2SrOsO6", "space_group": "I4/m", "property": "orbital make-up of the electronic states", "method": {"name": "r²SCAN, with Löwdin's projections of the states", "program": "our DFT code", "known_error": "In our tests on 61 crystals, our DFT code and VASP agreed within 0.05 eV on a centre and 1 point on a share nine times in ten, but another choice of orbitals often changes a share by 10 to 60% of itself, and typically moves a centre by 0.1 eV, or by 0.3 for an early metal's d and 0.7 for a metal's p."}, "notes": ["Our DFT code projects the states on free atoms' orbitals, made orthogonal by Löwdin's method, and our own script averages over energy, so counts and shares are approximate.", "A shell's centre is the mean energy of the middle 80% of its filled states, over all its element's atoms, and its marks are the means around their 10% and 90% points. Its count includes its share of the bonds, so a formally empty shell has one too.", "What a shell has below the lowest energy that is counted, as in the 2s bands of N, O and F, is left out, so its count can be short.", "Energies are from the valence-band top, and states are counted down to −12 eV, or −17 for K 3p. A shell may have gaps between its marks, so its centre is a mean and needn't be a level. Weight in a distant band can pull a mark far out, and the centre too.", "The shares of the highest filled and the lowest empty state are means over any states that are degenerate with them. Those within 0.3 eV can differ, since a flatter band nearby can outweigh that state.", "The rest of the states lies in shells that aren't named, such as most elements' outer s, or in no orbital, as between the atoms. Most metals' empty p shells aren't projected on, so their neighbours' counts and shares take in part of that weight.", "The empty d shell of Sr is projected on for the shares, and not for the counts.", "The d shell of Sr is wide enough to take in part of the neighbours' states, so its weight in the filled states can be too high.", "These states are calculated without spin–orbit coupling, which would split Os 5d.", "The remaining notes are on the crystal's structure and ground state.", "The gap in r²SCAN is typically 20 to 30% too narrow, by our tests."], "values": {"filled_shells": {"K 3p": {"electrons_per_atom": 6.0, "centre_eV": -11.91, "lower_mark_eV": -12.0, "upper_mark_eV": -11.9}, "Os 5d": {"electrons_per_atom": 4.6, "centre_eV": -5.42, "lower_mark_eV": -5.7, "upper_mark_eV": -5.3}, "O 2p": {"electrons_per_atom": 4.9, "centre_eV": -1.92, "lower_mark_eV": -5.4, "upper_mark_eV": -0.2}}, "shares_within_0.3_eV_of_the_valence_band_top_percent": {"O 2p": 98, "Sr 4d": 1, "the rest": 1}, "shares_within_0.3_eV_of_the_conduction_band_bottom_percent": {"Os 5d": 44, "O 2p": 41, "Sr 4d": 11, "the rest": 4}, "shares_of_the_highest_filled_state_percent": {"O 2p": 99, "the rest": 1}, "shares_of_the_lowest_empty_state_percent": {"Os 5d": 45, "O 2p": 35, "Sr 4d": 15, "the rest": 4}}, "structure": {"cell": {"a": 6.012, "c": 8.588}, "sites": [["K", "4d", 0, 0.5, 0.25], ["Sr", "2a", 0, 0, 0], ["Os", "2b", 0, 0, 0.5], ["O", "4e", 0, 0, 0.2848], ["O", "8h", 0.2527, 0.3183, 0]], "relaxed_in": "r²SCAN", "starting_structure": "a guess, made by putting other elements into another crystal's structure, and relaxing or resizing it with learned potentials"}, "ground_state": {"method": "r²SCAN", "program": "our DFT code", "energy_above_hull_meV_per_atom": 0, "magnetic_order": "none"}, "notes_on_the_results": {"notes": ["The highest energy at which K 3p holds most of the states is −11.82 eV, and the next band begins 5.85 eV above that."]}, "run_times": {"this_property": ["Our DFT code, r²SCAN single point with density of states, 2 runs (10 atoms, 6×6×6 k-mesh, 13×13×13 k-mesh for the density of states): 17 to 21 s each on 16 vCPUs.", "Of these, the runs added for the analysis of the shells (methods run: r²SCAN) used 4.5 vCPU-minutes.", "Of these, the runs added for the analysis of the band edges (methods run: r²SCAN) used 5.6 vCPU-minutes.", "A calculation may also rest on runs that weren't added for it."]}}